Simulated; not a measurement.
{"series": "Thermal ALD on CoSi₂(110) from CoH(PF3)4", "what_changes": "the co-reactant", "about": "These values are gathered from the members' own records, and the series may have further members that aren't given here. A pair of members is compared in the methods that have both. The methods disagree on it if two put it in opposite orders, each by more than any stated margin, and it's otherwise too close to tell if one is within that margin. Signs are counted likewise. A percentage is null where the mean size is within the margin. Agreement between methods doesn't show that they're right.", "quantities": [{"quantity": "the lowest temperature at which the film grows, limited or not, in K", "methods_and_checks": ["Our own mean-field simulations of thermal ALD on one face of the film, every 25 °C from 50 to 650 °C, with rate constants from plane-wave DFT: rev-vdW-DF2's structures and vibrations, and each functional's single points. Doses are 10 Pa of the precursor for 2 s and 100 Pa of each co-reactant for 10 s. optB88-vdW is close kin to rev-vdW-DF2, and RPBE has no dispersion, which can give a molecule a false barrier to landing. The model has only the film's own surface and buries free carbon only where a quantity says so, so it can miss the decomposition that ends a real window. It assumes that by-products never return, so that an uphill cycle can run, that a dose of Si or B limits itself, and that just one layer of a compound film can react in a cycle, and mixes freely. It also assumes that H and a co-reactant's own species don't crowd the precursor's, though in DFT's layers they do. Many windows rest on that, so a note gives rev-vdW-DF2's value with shared crowding where it differs. Each cycle has its own list of steps, whose choice can change a carbon-bearing precursor's growth hundreds of times, and decide whether there is any. A full layer can jam, since a step's products need their whole size in it, which can give a false lack of growth. Growth can be very sensitive to those sizes: making one residue 7% smaller cut one cycle's a hundredfold, and giving fragments that differ only in H their own sizes, in place of one, moved some onsets by over 200 K, in several functionals alike. Growth counts as the film's where it's near its composition, the precursor doesn't go on depositing with its residues, and no one foreign solid stays favoured, with over one atom a nm² of its foreign elements on the face, through all the doses (in unlimited growth, the precursor's) of the last cycle, or of most of the last ones where they swing. One usually is after some dose, so a real film may be impure. Growth doesn't count as self-limited where a longer dose of the precursor, or of a co-reactant with Al or Zn, was found to raise the deposit steeply, to several layers. All four functionals put every checked deposition from a halide, a carbonyl or RuO4 too far uphill, by about half of its enthalpy's mean size, so a lack of growth, or etching, may be false even where they agree. This model missed our pass mark against published processes (70% of each outcome right, and temperatures within 50 K, better than guessing their median and 75% in order). So did an earlier version, whose cases guided its changes. It ran at its own doses, on flat faces, and is fitted to no case, but wasn't built blind to any. Growth counted, self-limited or not, at any temperature that the paper tried, unless one foreign solid stayed favoured. The figures are rev-vdW-DF2's. Its new cases are too few for a pass. Of 6 processes that grew the metal, it grew it in 3, but all of those are just old cases with one more dose. In 6 that grew an oxide or a nitride, it grew no metal, but nothing else either. For 7 precursors, its temperatures of decomposition were a mean 219 K from the published ones (42% of the absolute temperature; +162 K with its sign), or 120 K (23%; +40 K) if their carbon can become graphite, against 85 K for guessing their median. Many of the published ones are only upper bounds, and one is disputed. On the old cases, which are no test of the changes, it grew the metal in 19 of the 24 that did (RPBE in 4, and rev-vdW-DF2 in 2 if every adsorbate crowds every other), and wrongly in 3 of the 11 that didn't. It was off by 78 K (16%; +58 K) in 18 lowest reported temperatures of growth, against 47 K for guessing, and by 267 K (50%; +255 K) in 8 of decomposition, or 126 K (24%; +37 K) with graphite, against 86 K. Temperatures outside 50 to 650 °C count as those ends, and without graphite 9 of the 15 precursors didn't decompose below 650 °C. Most of the processes that grew the metal burn the ligands of Ru, Rh or Ir, and none confirms the model's growth from a chloride, or of a silicide or an aluminide. The model also missed our pass mark on published processes for Co, Cu, Ni, Pt, W and four nitrides, with no silicide or aluminide among them. They were listed beforehand, but the model was then changed after runs on closely related cycles, and a few weren't calculated. In rev-vdW-DF2 it grew the metal in 13 of 15 that did (7 if every adsorbate crowds every other, and 4 in RPBE), though two of those were only a Cu precursor's own decomposition. The count stayed at 13 until more of nitrogen's steps were added, which made it 14, but that came after these results had been seen, so the gain is no test. It grew the metal in just 2 of 12 more that had been set aside as poorer tests. It grew a conducting nitride in 2 of 10 that did, and only from 450 °C. Of 28 that gave an oxide, another nitride or nothing, it wrongly grew the conductor in 11 (4 with that crowding), and nothing in 14. With O₂ or O₃ as the only co-reactant, all 12 processes of Co, Cu, Ni and W really gave oxides, but it gave the metal in 7. It was off by a mean 122 K (23% of the absolute temperature; +89 K with its sign) in 11 lowest reported temperatures of growth, most of all on the nitrides, against 79 K for guessing their median. In 11 temperatures of decomposition, many only bounds and none on Cu or Ni, it was off by 264 K (51%; +264 K), or 135 K (26%; +84 K) with graphite, against 66 K. Those figures count as 650 °C the 2 that didn't grow below that, and the 7 that didn't decompose (1 with graphite)."], "members": [{"member": "Si2Cl6 and then H2", "note": "None up to 923 K in rev-vdW-DF2, r²SCAN+rVV10, optB88-vdW and RPBE. Any metal from the precursor by itself grows at this compound face's rates, though it would soon cover the face, so such growth may be false. "}, {"member": "Si2H6", "note": "None up to 923 K in rev-vdW-DF2, r²SCAN+rVV10 and RPBE. Any metal from the precursor by itself grows at this compound face's rates, though it would soon cover the face, so such growth may be false. ", "optB88-vdW": 823.0}, {"member": "Si3H8", "note": "None up to 923 K in rev-vdW-DF2, r²SCAN+rVV10 and RPBE. Any metal from the precursor by itself grows at this compound face's rates, though it would soon cover the face, so such growth may be false. ", "optB88-vdW": 823.0}, {"member": "SiCl4 and then H2", "note": "None up to 923 K in rev-vdW-DF2, r²SCAN+rVV10, optB88-vdW and RPBE. Any metal from the precursor by itself grows at this compound face's rates, though it would soon cover the face, so such growth may be false. "}, {"member": "SiH2Cl2", "note": "None up to 923 K in rev-vdW-DF2, r²SCAN+rVV10 and RPBE. Any metal from the precursor by itself grows at this compound face's rates, though it would soon cover the face, so such growth may be false. Near or below the simulated amounts of SiCl*, DFT's layers rebuild the face or react, so their saturation is unsure, and a real face may go on reacting.", "optB88-vdW": 823.0}, {"member": "SiH2I2", "note": "None up to 923 K in rev-vdW-DF2, r²SCAN+rVV10 and RPBE. Any metal from the precursor by itself grows at this compound face's rates, though it would soon cover the face, so such growth may be false. ", "optB88-vdW": 823.0}, {"member": "SiH3CH3", "note": "None up to 923 K in rev-vdW-DF2, r²SCAN+rVV10, optB88-vdW and RPBE. Any metal from the precursor by itself grows at this compound face's rates, though it would soon cover the face, so such growth may be false. "}, {"member": "SiH3Cl", "note": "None up to 923 K in rev-vdW-DF2, r²SCAN+rVV10 and RPBE. Any metal from the precursor by itself grows at this compound face's rates, though it would soon cover the face, so such growth may be false. Near or below the simulated amounts of SiCl*, DFT's layers rebuild the face or react, so their saturation is unsure, and a real face may go on reacting.", "optB88-vdW": 823.0}, {"member": "SiH3N(CH3)2", "note": "None up to 923 K in rev-vdW-DF2, r²SCAN+rVV10, optB88-vdW and RPBE. Any metal from the precursor by itself grows at this compound face's rates, though it would soon cover the face, so such growth may be false. "}, {"member": "SiH4", "note": "None up to 923 K in rev-vdW-DF2, r²SCAN+rVV10 and RPBE. Any metal from the precursor by itself grows at this compound face's rates, though it would soon cover the face, so such growth may be false. ", "optB88-vdW": 823.0}, {"member": "SiH4 and then H2", "note": "None up to 923 K in rev-vdW-DF2, r²SCAN+rVV10 and RPBE. Any metal from the precursor by itself grows at this compound face's rates, though it would soon cover the face, so such growth may be false. ", "optB88-vdW": 798.0}, {"member": "SiHCl3 and then H2", "note": "None up to 923 K in rev-vdW-DF2, r²SCAN+rVV10, optB88-vdW and RPBE. Any metal from the precursor by itself grows at this compound face's rates, though it would soon cover the face, so such growth may be false. Up to 400 °C the film is etched as CoCl2 in only some functionals (400 °C in r²SCAN+rVV10; 400 °C in optB88-vdW; 400 °C in RPBE), so that may be their error."}]}, {"quantity": "the width of the film's window of self-limited growth up to 400 °C, in K (25 for each temperature in it)", "methods_and_checks": ["Our own mean-field simulations of thermal ALD on one face of the film, every 25 °C from 50 to 650 °C, with rate constants from plane-wave DFT: rev-vdW-DF2's structures and vibrations, and each functional's single points. Doses are 10 Pa of the precursor for 2 s and 100 Pa of each co-reactant for 10 s. optB88-vdW is close kin to rev-vdW-DF2, and RPBE has no dispersion, which can give a molecule a false barrier to landing. The model has only the film's own surface and buries free carbon only where a quantity says so, so it can miss the decomposition that ends a real window. It assumes that by-products never return, so that an uphill cycle can run, that a dose of Si or B limits itself, and that just one layer of a compound film can react in a cycle, and mixes freely. It also assumes that H and a co-reactant's own species don't crowd the precursor's, though in DFT's layers they do. Many windows rest on that, so a note gives rev-vdW-DF2's value with shared crowding where it differs. Each cycle has its own list of steps, whose choice can change a carbon-bearing precursor's growth hundreds of times, and decide whether there is any. A full layer can jam, since a step's products need their whole size in it, which can give a false lack of growth. Growth can be very sensitive to those sizes: making one residue 7% smaller cut one cycle's a hundredfold, and giving fragments that differ only in H their own sizes, in place of one, moved some onsets by over 200 K, in several functionals alike. Growth counts as the film's where it's near its composition, the precursor doesn't go on depositing with its residues, and no one foreign solid stays favoured, with over one atom a nm² of its foreign elements on the face, through all the doses (in unlimited growth, the precursor's) of the last cycle, or of most of the last ones where they swing. One usually is after some dose, so a real film may be impure. Growth doesn't count as self-limited where a longer dose of the precursor, or of a co-reactant with Al or Zn, was found to raise the deposit steeply, to several layers. All four functionals put every checked deposition from a halide, a carbonyl or RuO4 too far uphill, by about half of its enthalpy's mean size, so a lack of growth, or etching, may be false even where they agree. This model missed our pass mark against published processes (70% of each outcome right, and temperatures within 50 K, better than guessing their median and 75% in order). So did an earlier version, whose cases guided its changes. It ran at its own doses, on flat faces, and is fitted to no case, but wasn't built blind to any. Growth counted, self-limited or not, at any temperature that the paper tried, unless one foreign solid stayed favoured. The figures are rev-vdW-DF2's. Its new cases are too few for a pass. Of 6 processes that grew the metal, it grew it in 3, but all of those are just old cases with one more dose. In 6 that grew an oxide or a nitride, it grew no metal, but nothing else either. For 7 precursors, its temperatures of decomposition were a mean 219 K from the published ones (42% of the absolute temperature; +162 K with its sign), or 120 K (23%; +40 K) if their carbon can become graphite, against 85 K for guessing their median. Many of the published ones are only upper bounds, and one is disputed. On the old cases, which are no test of the changes, it grew the metal in 19 of the 24 that did (RPBE in 4, and rev-vdW-DF2 in 2 if every adsorbate crowds every other), and wrongly in 3 of the 11 that didn't. It was off by 78 K (16%; +58 K) in 18 lowest reported temperatures of growth, against 47 K for guessing, and by 267 K (50%; +255 K) in 8 of decomposition, or 126 K (24%; +37 K) with graphite, against 86 K. Temperatures outside 50 to 650 °C count as those ends, and without graphite 9 of the 15 precursors didn't decompose below 650 °C. Most of the processes that grew the metal burn the ligands of Ru, Rh or Ir, and none confirms the model's growth from a chloride, or of a silicide or an aluminide. The model also missed our pass mark on published processes for Co, Cu, Ni, Pt, W and four nitrides, with no silicide or aluminide among them. They were listed beforehand, but the model was then changed after runs on closely related cycles, and a few weren't calculated. In rev-vdW-DF2 it grew the metal in 13 of 15 that did (7 if every adsorbate crowds every other, and 4 in RPBE), though two of those were only a Cu precursor's own decomposition. The count stayed at 13 until more of nitrogen's steps were added, which made it 14, but that came after these results had been seen, so the gain is no test. It grew the metal in just 2 of 12 more that had been set aside as poorer tests. It grew a conducting nitride in 2 of 10 that did, and only from 450 °C. Of 28 that gave an oxide, another nitride or nothing, it wrongly grew the conductor in 11 (4 with that crowding), and nothing in 14. With O₂ or O₃ as the only co-reactant, all 12 processes of Co, Cu, Ni and W really gave oxides, but it gave the metal in 7. It was off by a mean 122 K (23% of the absolute temperature; +89 K with its sign) in 11 lowest reported temperatures of growth, most of all on the nitrides, against 79 K for guessing their median. In 11 temperatures of decomposition, many only bounds and none on Cu or Ni, it was off by 264 K (51%; +264 K), or 135 K (26%; +84 K) with graphite, against 66 K. Those figures count as 650 °C the 2 that didn't grow below that, and the 7 that didn't decompose (1 with graphite)."], "members": [{"member": "Si2Cl6 and then H2", "note": "Any metal from the precursor by itself grows at this compound face's rates, though it would soon cover the face, so such growth may be false. ", "rev-vdW-DF2": 0.0, "r²SCAN+rVV10": 0.0, "optB88-vdW": 0.0, "RPBE": 0.0}, {"member": "Si2H6", "note": "Any metal from the precursor by itself grows at this compound face's rates, though it would soon cover the face, so such growth may be false. ", "rev-vdW-DF2": 0.0, "r²SCAN+rVV10": 0.0, "optB88-vdW": 0.0, "RPBE": 0.0}, {"member": "Si3H8", "note": "Any metal from the precursor by itself grows at this compound face's rates, though it would soon cover the face, so such growth may be false. ", "rev-vdW-DF2": 0.0, "r²SCAN+rVV10": 0.0, "optB88-vdW": 0.0, "RPBE": 0.0}, {"member": "SiCl4 and then H2", "note": "Any metal from the precursor by itself grows at this compound face's rates, though it would soon cover the face, so such growth may be false. ", "rev-vdW-DF2": 0.0, "r²SCAN+rVV10": 0.0, "optB88-vdW": 0.0, "RPBE": 0.0}, {"member": "SiH2Cl2", "note": "Any metal from the precursor by itself grows at this compound face's rates, though it would soon cover the face, so such growth may be false. Near or below the simulated amounts of SiCl*, DFT's layers rebuild the face or react, so their saturation is unsure, and a real face may go on reacting.", "rev-vdW-DF2": 0.0, "r²SCAN+rVV10": 0.0, "optB88-vdW": 0.0, "RPBE": 0.0}, {"member": "SiH2I2", "note": "Any metal from the precursor by itself grows at this compound face's rates, though it would soon cover the face, so such growth may be false. ", "rev-vdW-DF2": 0.0, "r²SCAN+rVV10": 0.0, "optB88-vdW": 0.0, "RPBE": 0.0}, {"member": "SiH3CH3", "note": "Any metal from the precursor by itself grows at this compound face's rates, though it would soon cover the face, so such growth may be false. ", "rev-vdW-DF2": 0.0, "r²SCAN+rVV10": 0.0, "optB88-vdW": 0.0, "RPBE": 0.0}, {"member": "SiH3Cl", "note": "Any metal from the precursor by itself grows at this compound face's rates, though it would soon cover the face, so such growth may be false. Near or below the simulated amounts of SiCl*, DFT's layers rebuild the face or react, so their saturation is unsure, and a real face may go on reacting.", "rev-vdW-DF2": 0.0, "r²SCAN+rVV10": 0.0, "optB88-vdW": 0.0, "RPBE": 0.0}, {"member": "SiH3N(CH3)2", "note": "Any metal from the precursor by itself grows at this compound face's rates, though it would soon cover the face, so such growth may be false. ", "rev-vdW-DF2": 0.0, "r²SCAN+rVV10": 0.0, "optB88-vdW": 0.0, "RPBE": 0.0}, {"member": "SiH4", "note": "Any metal from the precursor by itself grows at this compound face's rates, though it would soon cover the face, so such growth may be false. ", "rev-vdW-DF2": 0.0, "r²SCAN+rVV10": 0.0, "optB88-vdW": 0.0, "RPBE": 0.0}, {"member": "SiH4 and then H2", "note": "Any metal from the precursor by itself grows at this compound face's rates, though it would soon cover the face, so such growth may be false. ", "rev-vdW-DF2": 0.0, "r²SCAN+rVV10": 0.0, "optB88-vdW": 0.0, "RPBE": 0.0}, {"member": "SiHCl3 and then H2", "note": "Any metal from the precursor by itself grows at this compound face's rates, though it would soon cover the face, so such growth may be false. Up to 400 °C the film is etched as CoCl2 in only some functionals (400 °C in r²SCAN+rVV10; 400 °C in optB88-vdW; 400 °C in RPBE), so that may be their error.", "rev-vdW-DF2": 0.0, "r²SCAN+rVV10": 0.0, "optB88-vdW": 0.0, "RPBE": 0.0}], "agreement": {"margin": 25.0, "all methods but RPBE": {"on_each_member's_sign": {"agree": 0, "disagree": 0, "too_close_to_tell": 12}, "on_each_pair's_order": {"agree": 0, "disagree": 0, "too_close_to_tell": 66}}, "all methods": {"on_each_member's_sign": {"agree": 0, "disagree": 0, "too_close_to_tell": 12}, "on_each_pair's_order": {"agree": 0, "disagree": 0, "too_close_to_tell": 66}}, "r²SCAN+rVV10 against rev-vdW-DF2": {"on_each_member's_sign": {"agree": 0, "disagree": 0, "too_close_to_tell": 12}, "on_each_pair's_order": {"agree": 0, "disagree": 0, "too_close_to_tell": 66}, "mean_difference": 0.0, "mean_absolute_difference_as_percent_of_the_mean_size": null, "mean_absolute_difference_in_changes_between_members_as_percent_of_their_mean_size": null}, "optB88-vdW against rev-vdW-DF2": {"on_each_member's_sign": {"agree": 0, "disagree": 0, "too_close_to_tell": 12}, "on_each_pair's_order": {"agree": 0, "disagree": 0, "too_close_to_tell": 66}, "mean_difference": 0.0, "mean_absolute_difference_as_percent_of_the_mean_size": null, "mean_absolute_difference_in_changes_between_members_as_percent_of_their_mean_size": null}, "RPBE against rev-vdW-DF2": {"on_each_member's_sign": {"agree": 0, "disagree": 0, "too_close_to_tell": 12}, "on_each_pair's_order": {"agree": 0, "disagree": 0, "too_close_to_tell": 66}, "mean_difference": 0.0, "mean_absolute_difference_as_percent_of_the_mean_size": null, "mean_absolute_difference_in_changes_between_members_as_percent_of_their_mean_size": null}}}]}